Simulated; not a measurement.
{"film": "amorphous Ga–Sn–Zn oxide (Ga:Sn:Zn = 1:2:4)", "defect": "an oxygen vacancy", "series": "Oxygen vacancies in amorphous Ga–Sn–Zn oxide (Ga:Sn:Zn = 1:2:4), from site to site", "method": "Plane-wave PAW DFT in our DFT code, at the one k-point (¼, ¼, ¼) and at the film's own fixed lattice. r²SCAN found the structures, with the middle of a smooth cutoff at 330 eV in the searches and then at 540 eV. HSE06, DD-PBE0 and HISS are single points at those structures, at 510 eV. DD-PBE0 has 1/ε∞ = 0.275 of exact exchange, by the film's calculated ε∞, and HISS is a double range-separated hybrid. An even number of electrons was relaxed without spin, and then tested for a lower magnetic state in r²SCAN, but in the hybrids only at saddles with a narrow gap. \"HSE06, relaxed\" is no single point, but has each structure converged again in HSE06. At each charge DFT relaxed starting structures about the site, and for a full shell that stayed there a learned potential proposed more. The lowest form at the site was taken, which needn't be the lowest in the cell. Where hops were searched, it then settled, step by step, into any lower minimum that it reaches with its electrons kept, either over less than 0.2 eV or, if that minimum is no hop away, by a way no higher than its lowest hop. Values are for the settled form unless they say otherwise. A vacancy lies at that O site of the perfect film which is left over when all O are matched to those by the least movement, so it can move while trapped electrons stay on some of the same metals. An ionised one often settles at another site, and its main level then includes that move. Annealing, which wasn't done, would let an ionised one find lower sites and the glass close up further about it, and so raise its levels. Where no other start held two electrons, some moved metals or an O by 1 to 3 Å to make room for them, and how fast such a form arises is unknown. A hop moves an O or H by over 1.5 Å to another site, or changes what an H is bonded to. It keeps any trapped electrons at every minimum and saddle on its way, and in r²SCAN has a barrier back of at least 0.15 eV. Its barrier is r²SCAN's highest saddle over the start, with no zero-point energy or correction for images. Where it has several, those within 0.1 eV of that one were tested too, and some lower ones, as where its prefactor is large. Its rate adds the waiting time over any of them that lengthens the wait by a quarter or more in some method. An untested one may still be the slowest. A rate is along that one way, and counts no time in any minimum but the start. A hop's end may fall further. A single hop may be undone, so these aren't the activation energies of diffusion. Climbing-image nudged elastic bands (NEBs) ran towards the likeliest neighbouring minima. A saddle was sought at each hump, and any that converged was relaxed down both sides, until saddles, or NEBs with no hump, joined the two ends, or a few rounds had run. The lowest hops found are given, with each sort of end in turn. Rates are from harmonic transition-state theory with quantum modes and no thermal expansion, times Skodje and Truhlar's tunnelling factor for a parabolic barrier. A prefactor is one saddle's rate divided by exp(−barrier/kT), so it includes the zero-point energy, which the barrier leaves out. Every method's rate has r²SCAN's prefactor, in which any other mode within 15 cm⁻¹ of zero counts as 15. The modes are the whole cell's, at the lower cutoff. Structures and charges are r²SCAN's. A metal counts as bonded to O and to H within 2.35 and 2.2 Å for Ga, 2.6 and 2.35 Å for Sn and 2.5 and 2.25 Å for Zn. A bond to O is broken or made if it passes that by 0.15 Å on both sides. Coordinates are in Å from the O, the vacant site, the H or the middle of two H.", "film's_making": "The film is modelled by 6 cubic and periodic cells of 165 atoms, with no surface and no hydrogen of their own. They're fully oxidised (Ga at +3, Sn at +4, Zn at +2), so no cation dopes them, and they have no carriers. A learned potential cooled each from a melt, at 30 K/ps from 1,900 to 700 K, at no pressure. Its cations began mixed at random, and cells so small can't show whether they would separate. r²SCAN relaxed the cells to zero pressure, though a cube keeps a shear stress, mostly of 1 to 2 GPa, and aged them: it put a vacancy (neutral, and +2) or a proton at each O, or a hydride beside each metal atom, relaxed, undid that and relaxed again, and kept forms that were over 0.04 eV lower with no O–O or metal–metal bond. A wider search can still find lower ones. A sputtered or ALD film isn't made so, and its structure may differ.", "known_errors": "A random sample of defects was repeated, across some tens of amorphous oxides of In or Sn with various other cations. At the same structures, 55 r²SCAN barriers differed in VASP by 0.04 eV (root mean square; 5% of their mean). Against the RPA at the same structures, 227 barriers differed by 14% of their mean in r²SCAN, 8% in HSE06, 7% in DD-PBE0 and 18% in HISS (root mean squares). On average r²SCAN's were 7% lower, and HISS's 7% higher. The following tests are of the same methods in amorphous In–Ga–Zn oxides, and not in this film. At 34 sites r²SCAN's search was repeated with twice the effort and another seed. Of their 50 lowest barriers, 37 stayed within 0.05 eV. The rest moved by a median of 24%, and three several-fold, mostly as the defect began in another form. At the full cutoff and with opposite finite differences, 12 hops' r²SCAN prefactors moved by 0.08 of a decade (root mean square; 20%), but the harmonic approximation itself wasn't tested. Converged again in cells eight times as large, in r²SCAN at the lower cutoff, 61 barriers moved by 0.10 eV (root mean square; 12% of their mean), and most where the defect rearranges the film widely. Nine more had saddles whose filled level lay over r²SCAN's conduction edge or within 0.3 eV of it, and at least four of those ionised. Even with their electrons kept at the defect, the nine fell by 25% on average (17% in HSE06 at those structures), and two by over 75%. ", "lab_check": "Nothing that this method gives for defects in this film has been checked against measurements. Against six measured amorphous oxides with Sn or Mg, HSE06's gaps were on average 31% too narrow, and HISS's and DD-PBE0's 12 and 15% off (root mean squares). What follows is of the same method in oxides of In, Ga and Zn alone. We found no measured barrier or rate that is known to be this defect's, so these values are unchecked. Models of films' anneals and transistors' drift that were built on like calculations have missed their tests against measurements.", "cell": {"atoms": "Ga10 Sn20 Zn40 O95", "side_Å": 12.68, "film's_density_g/cm³": 5.86}, "site": "cell 6, site 159 (SnZn3), an O that was chosen at random, apart from its cell's others", "charges": [{"charge": "+2", "start": {"vacant_O_site_in_the_perfect_film": {"its_metals_(and_how_many_O_each_has)": "Zn at 1.98 Å (4 O), Zn at 2.00 Å (4 O), Sn at 2.08 Å (6 O), Zn at 2.22 Å (5 O)", "Bader_charge_e": -1.28, "electron's_potential_energy_over_the_mean_at_O_eV": -0.29}}, "search": "12 relaxations at neighbouring places, 28 NEBs and 23 saddles", "hops": [{"hop": "the vacancy moves", "saddles_on_the_way": 1, "film's_change": {"furthest_move": "O by 2.68 Å", "move_over_0.5_Å": "1 O and 3 Zn", "bonds_broken": "3 Zn–O", "bonds_made": "4 Zn–O"}, "saddle": {"its_unstable_mode_moves_most": "O", "moving_O's_metals": "Zn at 1.86 Å (4 O), Sn at 1.90 Å (5 O)", "atoms_within_3.5_Å_of_the_moving_O_xyz": "O 0.00 0.00 0.00; Zn -1.81 -0.26 0.31; Sn 0.77 1.69 -0.41; O -1.58 -1.58 1.68; O 2.19 1.50 1.14; O -1.03 2.37 -1.38; Zn -0.70 -2.29 -1.86; O -2.31 -1.76 -1.01; O 2.17 1.28 -1.79; Zn 1.93 0.53 2.75; O -3.32 0.92 0.04", "imaginary_wavenumber_cm⁻¹": 71}, "end": {"metals_about_the_emptied_site": "SnZn2"}, "end_over_the_start_eV": {"r²SCAN": -0.83, "HSE06": -0.85, "DD-PBE0": -0.87, "HISS": -0.89, "HSE06, relaxed": -0.85}, "barrier_eV": {"r²SCAN": 0.29, "HSE06": 0.29, "DD-PBE0": 0.29, "HISS": 0.31, "HSE06, relaxed": 0.29}, "barrier's_range_across_methods": {"eV": 0.02, "percent_of_their_mean": 8}, "zero-point_change_eV": 0.0, "rates": {"100 °C": {"prefactor_THz": 4.3, "log10_of_the_rate_per_second": {"r²SCAN": 8.8, "HSE06": 8.8, "DD-PBE0": 8.7, "HISS": 8.4, "HSE06, relaxed": 8.8}, "range_in_decades": 0.3}, "250 °C": {"prefactor_THz": 4.6, "log10_of_the_rate_per_second": {"r²SCAN": 9.9, "HSE06": 9.9, "DD-PBE0": 9.9, "HISS": 9.7, "HSE06, relaxed": 9.9}, "range_in_decades": 0.2}, "400 °C": {"prefactor_THz": 4.7, "log10_of_the_rate_per_second": {"r²SCAN": 10.5, "HSE06": 10.5, "DD-PBE0": 10.5, "HISS": 10.4, "HSE06, relaxed": 10.5}, "range_in_decades": 0.2}}}, {"hop": "the vacancy moves", "saddles_on_the_way": 1, "film's_change": {"furthest_move": "O by 3.42 Å", "move_over_0.5_Å": "1 O and 4 Zn", "bonds_broken": "1 Ga–O, 1 Sn–O and 6 Zn–O", "bonds_made": "1 Ga–O, 1 Sn–O and 5 Zn–O"}, "saddle": {"its_unstable_mode_moves_most": "O", "moving_O's_metals": "Zn at 1.93 Å (4 O), Zn at 1.99 Å (4 O), Zn at 2.16 Å (4 O)", "atoms_within_3.5_Å_of_the_moving_O_xyz": "O 0.00 0.00 0.00; Zn -1.45 1.17 0.52; Zn -0.44 -0.91 -1.72; Zn 2.16 0.00 0.07; O -0.10 2.74 0.55; O 2.03 -1.74 0.95; O 1.05 0.56 2.59; Sn 0.58 -1.46 2.39; O -0.27 -2.67 -0.99; Ga 1.21 2.16 1.74; O -2.08 -0.10 -2.59; O 1.03 -1.05 -3.02; Zn -1.62 -2.96 0.34; Zn 1.22 -3.24 0.10; O -1.49 2.54 -1.88", "imaginary_wavenumber_cm⁻¹": 59}, "end": {"metals_about_the_emptied_site": "SnZn3"}, "end_over_the_start_eV": {"r²SCAN": 0.38, "HSE06": 0.38, "DD-PBE0": 0.39, "HISS": 0.46}, "barrier_eV": {"r²SCAN": 1.35, "HSE06": 1.46, "DD-PBE0": 1.49, "HISS": 1.63, "HSE06, relaxed": 1.46}, "barrier's_range_across_methods": {"eV": 0.28, "percent_of_their_mean": 19}, "zero-point_change_eV": -0.03, "rates": {"100 °C": {"prefactor_THz": 71.0, "log10_of_the_rate_per_second": {"r²SCAN": -4.3, "HSE06": -5.8, "DD-PBE0": -6.3, "HISS": -8.1, "HSE06, relaxed": -5.9}, "range_in_decades": 3.8}, "250 °C": {"prefactor_THz": 64.0, "log10_of_the_rate_per_second": {"r²SCAN": 0.8, "HSE06": -0.2, "DD-PBE0": -0.6, "HISS": -1.9, "HSE06, relaxed": -0.3}, "range_in_decades": 2.7}, "400 °C": {"prefactor_THz": 61.0, "log10_of_the_rate_per_second": {"r²SCAN": 3.7, "HSE06": 2.9, "DD-PBE0": 2.6, "HISS": 1.6, "HSE06, relaxed": 2.8}, "range_in_decades": 2.1}}, "notes": ["At the end, relaxing in HSE06 led to another structure, with a move of 1.9 Å, so that has no value."]}, {"hop": "the vacancy moves", "saddles_on_the_way": 4, "at_the_highest": "a rearrangement on the way", "film's_change": {"furthest_move": "O by 3.12 Å", "move_over_0.5_Å": "8 O, 5 Zn, 2 Ga and 2 Sn", "bonds_broken": "2 Ga–O, 2 Sn–O and 10 Zn–O", "bonds_made": "3 Ga–O, 2 Sn–O and 6 Zn–O"}, "saddle": {"its_unstable_mode_moves_most": "O", "moving_O's_metals": "Ga at 1.82 Å (4 O), Sn at 2.01 Å (5 O)", "atoms_within_3.5_Å_of_the_moving_O_xyz": "O 0.00 0.00 0.00; Ga 0.13 1.81 0.14; Sn -0.19 -1.98 -0.30; O 1.27 -1.78 -1.61; Sn 2.31 -0.10 -1.45; O 1.71 1.83 1.08; Zn -2.08 0.61 1.71; O -2.04 -1.52 -1.12; O -0.89 2.04 1.75; O 1.01 -2.37 1.31; O -0.31 2.66 -1.37; Zn 0.82 1.25 2.65; O 3.30 -0.80 0.24", "imaginary_wavenumber_cm⁻¹": 181}, "end": {"metals_about_the_emptied_site": "GaSnZn"}, "end_over_the_start_eV": {"r²SCAN": -0.77, "HSE06": -0.75, "DD-PBE0": -0.74, "HISS": -0.77, "HSE06, relaxed": -0.74}, "barrier_eV": {"r²SCAN": 1.47, "HSE06": 1.54, "DD-PBE0": 1.55, "HISS": 1.55, "HSE06, relaxed": 1.53}, "barrier's_range_across_methods": {"eV": 0.08, "percent_of_their_mean": 5}, "zero-point_change_eV": -0.02, "other_saddles_that_slow_it": [{"over_r²SCAN's_highest_eV": {"r²SCAN": -0.07, "HSE06": -0.07, "DD-PBE0": -0.06, "HISS": 0.01}, "imaginary_wavenumber_cm⁻¹": 144, "zero-point_change_eV": -0.04, "prefactor_THz": {"100 °C": 180.0, "250 °C": 170.0, "400 °C": 170.0}}], "rates": {"100 °C": {"prefactor_THz": 90.0, "log10_of_the_rate_per_second": {"r²SCAN": -6.0, "HSE06": -6.9, "DD-PBE0": -7.1, "HISS": -7.3, "HSE06, relaxed": -6.8}, "range_in_decades": 1.3}, "250 °C": {"prefactor_THz": 98.0, "log10_of_the_rate_per_second": {"r²SCAN": -0.2, "HSE06": -0.9, "DD-PBE0": -1.0, "HISS": -1.2, "HSE06, relaxed": -0.8}, "range_in_decades": 1.0}, "400 °C": {"prefactor_THz": 100.0, "log10_of_the_rate_per_second": {"r²SCAN": 2.9, "HSE06": 2.4, "DD-PBE0": 2.3, "HISS": 2.1, "HSE06, relaxed": 2.5}, "range_in_decades": 0.8}}, "notes": ["Its rates count the other saddle given too, while the barrier and the prefactor beside them are those of r²SCAN's highest alone. A height over it is from single points at both saddles, as the search left them, with spin tested only at a narrow gap. Relaxed HSE06 takes HSE06's."]}]}, {"charge": "0", "start": {"vacant_O_site_in_the_perfect_film": {"its_metals_(and_how_many_O_each_has)": "Zn at 1.98 Å (4 O), Zn at 2.00 Å (4 O), Sn at 2.08 Å (6 O), Zn at 2.22 Å (5 O)", "Bader_charge_e": -1.28, "electron's_potential_energy_over_the_mean_at_O_eV": -0.29}, "trapped_electrons": {"of_the_highest_filled_level": "Zn with 3 O has 19% (and gains 0.37 e), Sn with 5 O has 19% (and gains 0.73 e)", "closest_of_those_metals": "Zn–Sn at 2.66 Å, against 3.35 in the perfect film"}}, "search": "13 relaxations at neighbouring places, 19 NEBs and 20 saddles", "ionising": "It can give electrons to the conduction band. In r²SCAN the lowest such way found has its top 0.91 eV over the start. That is only an upper bound, and has no rate, since the band lies well over its true edge at this k-point. That way is lower than any hop that was found at this charge, so in r²SCAN it would probably ionise first.", "hops": [{"hop": "the vacancy moves", "saddles_on_the_way": 4, "at_the_highest": "a rearrangement on the way", "film's_change": {"furthest_move": "O by 3.68 Å", "move_over_0.5_Å": "7 O, 4 Zn and 1 Sn", "bonds_broken": "1 Ga–O, 3 Sn–O and 8 Zn–O", "bonds_made": "3 Ga–O, 2 Sn–O and 6 Zn–O"}, "saddle": {"its_unstable_mode_moves_most": "O", "moving_O's_metals": "Ga at 1.82 Å (4 O), Sn at 2.18 Å (5 O), Zn at 2.47 Å (4 O), Sn at 2.49 Å (6 O)", "atoms_within_3.5_Å_of_the_moving_O_xyz": "O 0.00 0.00 0.00; Ga 0.03 1.81 0.10; Sn -0.48 -2.12 -0.04; Zn -1.90 0.23 1.56; Sn 2.08 -0.19 -1.37; O 1.06 -1.86 -1.42; O 1.62 1.87 1.06; O -0.98 1.96 1.72; O -2.11 -1.38 -1.31; O 1.16 -2.34 1.33; Zn 0.74 1.22 2.60; O -0.40 2.65 -1.43; O 3.38 -0.84 0.16", "imaginary_wavenumber_cm⁻¹": 196}, "end": {"trapped_electrons": {"of_the_highest_filled_level": "Sn with 4 O has 21% (and gains 0.96 e), Zn with 3 O has 10% (and gains 0.21 e)", "closest_of_those_metals": "Sn–Zn at 2.74 Å, against 3.38 in the perfect film"}, "metals_about_the_emptied_site": "GaSnZn"}, "end_over_the_start_eV": {"r²SCAN": 0.08, "HSE06": 0.14, "DD-PBE0": 0.17, "HISS": 0.28, "HSE06, relaxed": 0.14}, "barrier_eV": {"r²SCAN": 0.94, "HSE06": 0.99, "DD-PBE0": 1.01, "HISS": 1.07, "HSE06, relaxed": 0.98}, "barrier's_range_across_methods": {"eV": 0.13, "percent_of_their_mean": 13}, "zero-point_change_eV": -0.04, "other_saddles_that_slow_it": [{"over_r²SCAN's_highest_eV": {"r²SCAN": -0.02, "HSE06": 0.08, "DD-PBE0": 0.11, "HISS": 0.22}, "imaginary_wavenumber_cm⁻¹": 71, "zero-point_change_eV": -0.06, "prefactor_THz": {"100 °C": 170.0, "250 °C": 140.0, "400 °C": 130.0}}, {"over_r²SCAN's_highest_eV": {"r²SCAN": -0.05, "HSE06": -0.07, "DD-PBE0": -0.08, "HISS": -0.11}, "imaginary_wavenumber_cm⁻¹": 87, "zero-point_change_eV": -0.02, "prefactor_THz": {"100 °C": 28.0, "250 °C": 28.0, "400 °C": 28.0}}], "rates": {"100 °C": {"prefactor_THz": 45.0, "log10_of_the_rate_per_second": {"HSE06": -0.3, "DD-PBE0": -0.9, "HISS": -3.2, "HSE06, relaxed": -0.2}, "range_in_decades": 3.0}, "250 °C": {"prefactor_THz": 42.0, "log10_of_the_rate_per_second": {"HSE06": 3.6, "DD-PBE0": 3.2, "HISS": 1.7, "HSE06, relaxed": 3.7}, "range_in_decades": 2.0}, "400 °C": {"prefactor_THz": 40.0, "log10_of_the_rate_per_second": {"HSE06": 5.8, "DD-PBE0": 5.5, "HISS": 4.4, "HSE06, relaxed": 5.9}, "range_in_decades": 1.4}}, "notes": ["Its rates count the other saddles given too, while the barrier and the prefactor beside them are those of r²SCAN's highest alone. A height over it is from single points at both saddles, as the search left them, with spin tested only at a narrow gap. Relaxed HSE06 takes HSE06's.", "It has no rate in r²SCAN, where at another of its saddles the highest filled level lies over the conduction edge or within 0.3 eV of it."]}], "notes": ["The search went on past any minimum in which its electrons stayed on the same two metals, or in the same lone pair of a Sn, Sb or Ge, and counted that as its own site."]}], "note_on_the_runs": "A run of rough relaxations has up to four, with the time of all and the steps of the longest.", "run_times": ["rough r²SCAN relaxations of a search, in our DFT code, 7 runs (164 atoms): 214 to 1,148 s each on 4 vCPUs (AMD EPYC, Intel Xeon).", "rough r²SCAN bands, with their saddles and descents, in our DFT code, 47 runs (164 atoms): 209 to 4,157 s each on 4 vCPUs (AMD EPYC, Intel Xeon).", "r²SCAN saddle search and single point, in our DFT code, 5 runs (164 atoms): 218 to 1,632 s each on 8 vCPUs (AMD EPYC, Intel Xeon).", "single points in HSE06, DD-PBE0, HISS, with the search for lower states, in our DFT code, 8 runs (164 atoms): 624 to 1,352 s each on 16 vCPUs (AMD EPYC, Intel Xeon).", "HSE06 saddle search and single point, in our DFT code, 4 runs (164 atoms): 611 to 938 s each on 16 vCPUs (AMD EPYC).", "r²SCAN relaxation and single point, in our DFT code, 4 runs (164 atoms): 187 to 546 s each on 8 vCPUs (AMD EPYC, Intel Xeon).", "HSE06 relaxation and single point, in our DFT code, 4 runs (164 atoms): 533 to 1,109 s each on 16 vCPUs (AMD EPYC, Intel Xeon).", "the whole cell's rough r²SCAN force constants, by finite differences, in our DFT code, 9 runs (164 atoms): 183 to 235 s each on one H100.", "single points in r²SCAN, HSE06, DD-PBE0, HISS, with the search for lower states, in our DFT code, 6 runs (164 atoms): 42 to 106 s each on one H100."]}